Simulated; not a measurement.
{"formula": "Hf2WO4(PO4)2", "space_group": "Pbcn", "property": "effective masses", "method": {"name": "r²SCAN without spin–orbit coupling or phonons, as the bare bands' conductivity masses, averaged over each edge's carriers at 300 K", "program": "The DFT code and BoltzTraP2 26.3.1"}, "notes": ["A carrier's mass is the harmonic mean over directions.", "The distance to the next band is the least at one k-point, among the states within 0.1 eV of the edge.", "A density-of-states mass gives the effective density of states at 300 K, and can lie under the conductivity mass where a band isn't parabolic.", "Spin–orbit coupling on its heavy atoms can change the masses markedly.", "Values are capped at 50 mₑ. A heavier mass is only rough, and the interpolation's noise can make it far too light.", "Coordinates of k are in the reciprocal axes of the conventional cell.", "The remaining notes are on the crystal's structure and ground state.", "In a wide-gap oxide of Ti, V, Nb, Ta, Mo or W, the gap in r²SCAN is typically 0 to 15% below the measured edge of absorption, by our tests."], "caution": "Some of these results are doubtful; see the notes after them.", "values": {"electron_mass_mₑ": 3.6, "electron_masses_by_direction_mₑ": {"along c": 1.2, "along b": 40, "along a": "over 50"}, "electron_density_of_states_mass_mₑ": 7.3, "effective_density_of_conduction_states_at_300_K_per_cm3": 5e+20, "conduction_bottom_at": "near k = (0.02, 0.3, 0)", "distance_to_the_next_conduction_band_eV": 0.0, "hole_mass_mₑ": 13, "hole_masses_by_direction_mₑ": {"along b": 10, "along a": 11, "along c": 26}, "hole_density_of_states_mass_mₑ": 10, "effective_density_of_valence_states_at_300_K_per_cm3": 7.9e+20, "valence_top_at": "Γ", "distance_to_the_next_valence_band_eV": 0.0}, "structure": {"cell": {"a": 12.321, "b": 9.174, "c": 9.354}, "sites": [["Hf", "8d", 0.1306, 0.226, 0.0484], ["W", "4c", 0, 0.5388, 0.25], ["P", "8d", 0.1436, 0.1169, 0.395], ["O", "8d", 0.0275, 0.17, 0.4165], ["O", "8d", 0.0706, 0.3492, 0.8732], ["O", "8d", 0.0943, 0.426, 0.1595], ["O", "8d", 0.152, 0.0458, 0.9291], ["O", "8d", 0.1772, 0.1414, 0.2387], ["O", "8d", 0.2192, 0.2012, 0.495]], "relaxed_in": "r²SCAN", "starting_structure": "a guess, made by putting other elements into another crystal's structure, and relaxing or resizing it with learned potentials"}, "ground_state": {"method": "r²SCAN", "program": "dft", "energy_above_hull_meV_per_atom": 0, "magnetic_order": "none"}, "notes_on_the_results": {"notes": ["The conduction band comes within 0.02 eV of its bottom at Γ too.", "Electrons, whose edge lies at a point near k = (0.02, 0.3, 0): 1.25 mₑ along c, 39.8 along b and 52 along a, with a harmonic mean of 3.56. Their band comes within 0.02 eV of that edge at Γ, where the gap counts as direct. Their density-of-states mass, with all bands and valleys, is 7.32 mₑ. At the edge's own wavevector, the next band lies 0.03 eV higher. Among the states within 0.1 eV of the edge, that vertical distance falls to zero."], "on_the_method": {"known_error": "We have no test on bands as narrow as its electrons' and holes', whose masses depend strongly on the functional, and whose real carriers often hop as small polarons."}}, "run_times": {"this_property": ["r²SCAN single point with band energies, 6 runs (68 atoms, 8 k-points): from 16 s (bands at 20 k-points) to 5.4 min (bands at 320 k-points) on 16 vCPUs, summing to 15 min.", "BoltzTraP2, band interpolation and Boltzmann transport (68 atoms, 24 bands, 359 irreducible k-points): 5 s on 4 vCPUs (Intel Xeon).", "Together these used 3.9 vCPU-hours."]}}